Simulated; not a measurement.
{"formula": "Fr3Ru2O8", "space_group": "R-3m", "property": "band gap", "method": {"name": "HSE06, without phonons or spin–orbit coupling", "program": "dft", "known_error": "In our tests HSE06 and r²SCAN disagreed on which magnets are half-metals, as on Co₂MnSi and Co₂FeSi, and we have no test of one spin's gap against measurement."}, "notes": ["HSE06 exaggerates a metal's splitting of the spins, and can make a half-metal of one that really has no such gap, or no moments.", "The calculation keeps the crystal's symmetry, so it could miss a gap that needs orbitals or charges to order, or atoms to pair.", "Spin–orbit coupling, which is left out, can open a gap in a partly filled 4d or 5d shell.", "An atomic sphere holds only a third to three quarters of a 4d or 5d ion's spin.", "The remaining notes are on the crystal's structure and ground state.", "Nearly all the compounds of Fr from which the hull is built are copies of like elements' compounds, so a missing competing phase is likelier than usual.", "Without a U, r²SCAN can turn an insulating oxide or halide with moments into a metal.", "The magnetic orders were compared without spin–orbit coupling, which is strong on Ru, and can change which is lowest.", "r²SCAN can give a metal moments that are too large, or that the real one lacks, and can choose the wrong order."], "caution": "The crystal's structure or ground state is in some doubt; see the notes after the results.", "structure": {"cell": {"a": 6.49, "c": 23.836}, "sites": [["Fr", "3a", 0, 0, 0], ["Fr", "6c", 0, 0, 0.2038], ["Ru", "6c", 0, 0, 0.408], ["O", "6c", 0, 0, 0.335], ["O", "18h", 0.1465, 0.8535, 0.567]], "relaxed_in": "r²SCAN", "starting_structure": "a guess, made by putting other elements into another crystal's structure, with its cell estimated from like compounds, by learned potentials and a fit to DFT's volumes"}, "values": {"band_gap_eV": 0.0, "gap_of_one_spin_eV": 4.01, "sizes_of_the_largest_moments_within_atomic_spheres_μB": {"Ru": 0.62, "O": 0.15}}, "ground_state": {"method": "r²SCAN", "program": "dft", "energy_above_hull_meV_per_atom": 0, "band_gap_eV": 0.0, "band_gap_with_spin_orbit_eV": 0.0, "magnetic_order": "ferromagnetic", "kind_of_order_is_decided_in_this_method": false}, "notes_on_the_results": {"notes": ["The bands touch, cross or nearly do, so any gap is under 0.05 eV.", "The band edges aren't followed once the gap has closed, so how far the bands overlap or have crossed is unknown.", "It is a half-metal in HSE06: the minority spin has a gap of 4.01 eV, with the Fermi level about 2.7 eV above the gap's lower edge.", "In r²SCAN it is a half-metal too.", "The remaining notes are on the crystal's structure and ground state.", "The magnetic order is undecided, since the lowest states are too close to rank with confidence.", "A distortion to a lower symmetry strains the crystal by up to 0.3% and shifts atoms by up to 0.06 Å, which is averaged out in the structure that is given."]}, "run_times": {"this_property": ["HSE06 single point with band energies, 2 runs (13 atoms, 63 k-points, bands at 11 k-points, spin-polarised): 58 s to 1.7 min each on 32 vCPUs (Intel Xeon).", "PBEsol+U single point, 4 runs (13 atoms, 15 k-points, spin-polarised): 13 to 47 s each on 4 vCPUs (Intel Xeon), summing to 94 s.", "PBEsol+U search for the lowest filling of the orbitals (13 atoms, 15 k-points, spin-polarised, light settings): 2.8 min on 4 vCPUs (Intel Xeon).", "Together these used 1.7 vCPU-hours."]}}